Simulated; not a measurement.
{"series": "Adsorption of the compounds MF6 on a free monolayer of WS₂", "what_changes": "the central atom M", "about": "These values are gathered from the members' own records, and the series may have further members that aren't given here. A pair of members is compared in the methods that have both. The methods disagree on it if two put it in opposite orders, each by more than any stated margin, and it's otherwise too close to tell if one is within that margin. Signs are counted likewise. A percentage is null where the mean size is within the margin. Agreement between methods doesn't show that they're right.", "quantities": [{"quantity": "adsorption energy, in eV", "methods_and_checks": ["Plane-wave PAW DFT, with one adsorbate in a periodic slab's cell. A learned potential proposed the poses, r²SCAN+rVV10 relaxed the best, and the other functionals took its lowest structure, which they relaxed again on metals and left as it was elsewhere, so another form may be lower in them. Each value is for the lowest structure found in which the adsorbate stays whole, counted from the clean slab and the free adsorbate, and is negative for binding. A member that reacted in every start, or in effect in its lowest structure, is missing. Reactions weren't searched for and no barrier was calculated, so a member with no remark on a lower product may be only metastable too. Members can also differ in their cell, as each one's coverage shows, and unlike surfaces in their slab's thickness and in how fully they're ended."], "members": [{"member": "SF6", "note": "0.7 per nm²; no bond to the surface; its class is unchecked against measurements", "r²SCAN+rVV10": -0.22, "rev-vdW-DF2": -0.18, "RPBE-D3": -0.21, "HSE06-D3": -0.28, "ωB97M-V": -0.25}, {"member": "MoF6", "note": "0.7 per nm²; no bond to the surface; its class is unchecked against measurements; its own record has a doubt", "r²SCAN+rVV10": -0.34, "rev-vdW-DF2": -0.29, "RPBE-D3": -0.39, "HSE06-D3": -0.46}, {"member": "WF6", "note": "0.7 per nm²; no bond to the surface; its class is unchecked against measurements", "r²SCAN+rVV10": -0.29, "rev-vdW-DF2": -0.23, "RPBE-D3": -0.32, "HSE06-D3": -0.46, "ωB97M-V": -0.31}], "agreement": {"margin": 0.05, "all methods": {"on_each_member's_sign": {"agree": 3, "disagree": 0}, "on_each_pair's_order": {"agree": 1, "disagree": 0, "too_close_to_tell": 2}}, "rev-vdW-DF2 against r²SCAN+rVV10": {"on_each_member's_sign": {"agree": 3, "disagree": 0}, "on_each_pair's_order": {"agree": 1, "disagree": 0, "too_close_to_tell": 2}, "mean_difference": 0.05, "mean_absolute_difference_as_percent_of_the_mean_size": 17.6, "mean_absolute_difference_in_changes_between_members_as_percent_of_their_mean_size": 16.7}, "RPBE-D3 against r²SCAN+rVV10": {"on_each_member's_sign": {"agree": 3, "disagree": 0}, "on_each_pair's_order": {"agree": 2, "disagree": 0, "too_close_to_tell": 1}, "mean_difference": -0.0233, "mean_absolute_difference_as_percent_of_the_mean_size": 10.6, "mean_absolute_difference_in_changes_between_members_as_percent_of_their_mean_size": 50.0}, "HSE06-D3 against r²SCAN+rVV10": {"on_each_member's_sign": {"agree": 3, "disagree": 0}, "on_each_pair's_order": {"agree": 2, "disagree": 0, "too_close_to_tell": 1}, "mean_difference": -0.117, "mean_absolute_difference_as_percent_of_the_mean_size": 41.2, "mean_absolute_difference_in_changes_between_members_as_percent_of_their_mean_size": 91.7}, "ωB97M-V against r²SCAN+rVV10": {"on_each_member's_sign": {"agree": 2, "disagree": 0}, "on_each_pair's_order": {"agree": 1, "disagree": 0}, "mean_difference": -0.025, "mean_absolute_difference_as_percent_of_the_mean_size": 9.8, "mean_absolute_difference_in_changes_between_members_as_percent_of_their_mean_size": 14.3}}}]}